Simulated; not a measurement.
{"series": "Reactions with SiCl(CH3)3 in the gas: exchange of ligands, by its Si–Cl, at a precursor's F", "what_changes": "the precursor, which may be a fragment of one or the product of its earlier exchanges, and may never have been made", "about": "These values are gathered from the members' own records, and the series may have further members that aren't given here. A pair of members is compared in the methods that have both. The methods disagree on it if two put it in opposite orders, each by more than any stated margin, and it's otherwise too close to tell if one is within that margin. Signs are counted likewise. A percentage is null where the mean size is within the margin. Agreement between methods doesn't show that they're right.", "quantities": [{"quantity": "the reaction's enthalpy at 298 K, in kJ/mol", "methods_and_checks": ["Single points in def2-TZVPD in PySCF, on ωB97X-D3(BJ) structures (or in a few cases ωB97X-V's) that the learned potential OrbMol-v2 proposed, with harmonic thermal terms. Each is one reaction of free molecules in the gas, which was listed by rule, and the pair may react faster in another way. Against measurements on small molecules, ωB97M-V missed three of our five marks. Its reaction enthalpies are off by 7 kJ/mol on average (8%) in 27 cases with no transition metal, which passed, and by 20 (24%) in 14 with one, which missed. Its 16 rates of abstraction are off threefold on average, which passed. Its 12 other rates are off twentyfold, and their changes between like cases by 106%, which missed. The worst are its only two of transition metals: Ti(NMe2)4 with NH3 is ten million times too slow, for no known reason, and Fe(CO)4 with H2, which changes spin, 20,000 times too fast. Its 20 activation energies are off by 7 kJ/mol (42%), which missed. In that order CCSD(T), which lacks that Ti case, is off by 6%, 16%, elevenfold, eightfold and 21%. Four more cases have no calculated rate. Nearly all the rates are of silanes and germanes, and none is of Mo, W, Ru, Rh or Ir, nor of an exchange between centres, a silylation, an addition to an oxo or a transfer of O."], "members": [{"member": "AlF3 + SiCl(CH3)3 → AlClF2 + SiF(CH3)3", "note": "Its own record has doubts.", "ωB97M-V": -17.2, "PW6B95-D3(BJ)": -17.0, "PBE0-D3(BJ)": -14.4, "r²SCAN-D4": -18.4}, {"member": "GaF3 + SiCl(CH3)3 → GaClF2 + SiF(CH3)3", "note": "Its own record has doubts.", "ωB97M-V": -74.2, "PW6B95-D3(BJ)": -74.8, "PBE0-D3(BJ)": -70.8, "r²SCAN-D4": -74.5}, {"member": "HfF4 + SiCl(CH3)3 → HfClF3 + SiF(CH3)3", "ωB97M-V": -17.6, "PW6B95-D3(BJ)": -19.2, "PBE0-D3(BJ)": -15.0, "r²SCAN-D4": -18.9}, {"member": "InF3 + SiCl(CH3)3 → InClF2 + SiF(CH3)3", "note": "Its own record has doubts.", "ωB97M-V": -100.4, "PW6B95-D3(BJ)": -102.2, "PBE0-D3(BJ)": -97.6, "r²SCAN-D4": -99.8}, {"member": "NbF5 + SiCl(CH3)3 → NbClF4 + SiF(CH3)3", "ωB97M-V": -8.2, "PW6B95-D3(BJ)": -14.4, "PBE0-D3(BJ)": -8.7, "r²SCAN-D4": -12.2}, {"member": "SiF4 + SiCl(CH3)3 → SiClF3 + SiF(CH3)3", "ωB97M-V": 13.9, "PW6B95-D3(BJ)": 14.7, "PBE0-D3(BJ)": 16.5, "r²SCAN-D4": 14.3}, {"member": "TaF5 + SiCl(CH3)3 → TaClF4 + SiF(CH3)3", "ωB97M-V": -7.4, "PW6B95-D3(BJ)": -11.9, "PBE0-D3(BJ)": -6.8, "r²SCAN-D4": -9.7}, {"member": "TiF4 + SiCl(CH3)3 → TiClF3 + SiF(CH3)3", "ωB97M-V": -9.9, "PW6B95-D3(BJ)": -14.3, "PBE0-D3(BJ)": -8.5, "r²SCAN-D4": -13.9}, {"member": "WOF4 + SiCl(CH3)3 → WOClF3 + SiF(CH3)3", "ωB97M-V": -11.9, "PW6B95-D3(BJ)": -17.6, "PBE0-D3(BJ)": -12.6, "r²SCAN-D4": -14.2}], "agreement": {"margin": 4.0, "all methods": {"on_each_member's_sign": {"agree": 9, "disagree": 0}, "on_each_pair's_order": {"agree": 26, "disagree": 0, "too_close_to_tell": 10}}, "PW6B95-D3(BJ) against ωB97M-V": {"on_each_member's_sign": {"agree": 9, "disagree": 0}, "on_each_pair's_order": {"agree": 26, "disagree": 0, "too_close_to_tell": 10}, "mean_difference": -2.64, "mean_absolute_difference_as_percent_of_the_mean_size": 9.9, "mean_absolute_difference_in_changes_between_members_as_percent_of_their_mean_size": 8.2}, "PBE0-D3(BJ) against ωB97M-V": {"on_each_member's_sign": {"agree": 9, "disagree": 0}, "on_each_pair's_order": {"agree": 28, "disagree": 0, "too_close_to_tell": 8}, "mean_difference": 1.67, "mean_absolute_difference_as_percent_of_the_mean_size": 6.7, "mean_absolute_difference_in_changes_between_members_as_percent_of_their_mean_size": 4.7}, "r²SCAN-D4 against ωB97M-V": {"on_each_member's_sign": {"agree": 9, "disagree": 0}, "on_each_pair's_order": {"agree": 30, "disagree": 0, "too_close_to_tell": 6}, "mean_difference": -1.6, "mean_absolute_difference_as_percent_of_the_mean_size": 6.3, "mean_absolute_difference_in_changes_between_members_as_percent_of_their_mean_size": 5.4}}}, {"quantity": "the enthalpy of the fastest path's highest saddle over the free reactants at 298 K, in kJ/mol", "methods_and_checks": ["Single points in def2-TZVPD in PySCF, on ωB97X-D3(BJ) structures (or in a few cases ωB97X-V's) that the learned potential OrbMol-v2 proposed, with harmonic thermal terms. Each is one reaction of free molecules in the gas, which was listed by rule, and the pair may react faster in another way. Against measurements on small molecules, ωB97M-V missed three of our five marks. Its reaction enthalpies are off by 7 kJ/mol on average (8%) in 27 cases with no transition metal, which passed, and by 20 (24%) in 14 with one, which missed. Its 16 rates of abstraction are off threefold on average, which passed. Its 12 other rates are off twentyfold, and their changes between like cases by 106%, which missed. The worst are its only two of transition metals: Ti(NMe2)4 with NH3 is ten million times too slow, for no known reason, and Fe(CO)4 with H2, which changes spin, 20,000 times too fast. Its 20 activation energies are off by 7 kJ/mol (42%), which missed. In that order CCSD(T), which lacks that Ti case, is off by 6%, 16%, elevenfold, eightfold and 21%. Four more cases have no calculated rate. Nearly all the rates are of silanes and germanes, and none is of Mo, W, Ru, Rh or Ir, nor of an exchange between centres, a silylation, an addition to an oxo or a transfer of O."], "members": [{"member": "AlF3 + SiCl(CH3)3 → AlClF2 + SiF(CH3)3", "note": "Its own record has doubts.", "ωB97M-V": -27.5, "PW6B95-D3(BJ)": -28.5, "PBE0-D3(BJ)": -23.3, "r²SCAN-D4": -29.5}, {"member": "GaF3 + SiCl(CH3)3 → GaClF2 + SiF(CH3)3", "note": "Its own record has doubts.", "ωB97M-V": -36.3, "PW6B95-D3(BJ)": -33.8, "PBE0-D3(BJ)": -29.8, "r²SCAN-D4": -38.5}, {"member": "HfF4 + SiCl(CH3)3 → HfClF3 + SiF(CH3)3", "ωB97M-V": 26.7, "PW6B95-D3(BJ)": 29.0, "PBE0-D3(BJ)": 36.1, "r²SCAN-D4": 30.1}, {"member": "InF3 + SiCl(CH3)3 → InClF2 + SiF(CH3)3", "note": "Its own record has doubts.", "ωB97M-V": -45.1, "PW6B95-D3(BJ)": -42.6, "PBE0-D3(BJ)": -37.7, "r²SCAN-D4": -43.8}, {"member": "NbF5 + SiCl(CH3)3 → NbClF4 + SiF(CH3)3", "ωB97M-V": 35.7, "PW6B95-D3(BJ)": 37.4, "PBE0-D3(BJ)": 46.2, "r²SCAN-D4": 40.3}, {"member": "SiF4 + SiCl(CH3)3 → SiClF3 + SiF(CH3)3", "ωB97M-V": 147.1, "PW6B95-D3(BJ)": 145.7, "PBE0-D3(BJ)": 151.7, "r²SCAN-D4": 147.9}, {"member": "TaF5 + SiCl(CH3)3 → TaClF4 + SiF(CH3)3", "ωB97M-V": 21.3, "PW6B95-D3(BJ)": 23.9, "PBE0-D3(BJ)": 33.1, "r²SCAN-D4": 28.2}, {"member": "TiF4 + SiCl(CH3)3 → TiClF3 + SiF(CH3)3", "ωB97M-V": 66.9, "PW6B95-D3(BJ)": 65.1, "PBE0-D3(BJ)": 72.2, "r²SCAN-D4": 64.0}, {"member": "WOF4 + SiCl(CH3)3 → WOClF3 + SiF(CH3)3", "ωB97M-V": 51.8, "PW6B95-D3(BJ)": 51.6, "PBE0-D3(BJ)": 60.2, "r²SCAN-D4": 57.1}], "agreement": {"margin": 4.0, "all methods": {"on_each_member's_sign": {"agree": 9, "disagree": 0}, "on_each_pair's_order": {"agree": 35, "disagree": 0, "too_close_to_tell": 1}}, "PW6B95-D3(BJ) against ωB97M-V": {"on_each_member's_sign": {"agree": 9, "disagree": 0}, "on_each_pair's_order": {"agree": 36, "disagree": 0}, "mean_difference": 0.8, "mean_absolute_difference_as_percent_of_the_mean_size": 3.5, "mean_absolute_difference_in_changes_between_members_as_percent_of_their_mean_size": 3.1}, "PBE0-D3(BJ) against ωB97M-V": {"on_each_member's_sign": {"agree": 9, "disagree": 0}, "on_each_pair's_order": {"agree": 35, "disagree": 0, "too_close_to_tell": 1}, "mean_difference": 7.57, "mean_absolute_difference_as_percent_of_the_mean_size": 14.9, "mean_absolute_difference_in_changes_between_members_as_percent_of_their_mean_size": 4.7}, "r²SCAN-D4 against ωB97M-V": {"on_each_member's_sign": {"agree": 9, "disagree": 0}, "on_each_pair's_order": {"agree": 35, "disagree": 0, "too_close_to_tell": 1}, "mean_difference": 1.69, "mean_absolute_difference_as_percent_of_the_mean_size": 6.4, "mean_absolute_difference_in_changes_between_members_as_percent_of_their_mean_size": 6.2}}}]}